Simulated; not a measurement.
{"material": "I4/mmm Pt₂Si(100) on Pna2₁ ZnSiN₂(100)", "family": "metals on semiconductors and insulators", "design": {"substrate": "ZnSiN2", "film": "Pt2Si", "fit": 1}, "method": "One abrupt interface between two stoichiometric slabs in vacuum, at 0 K, with the film strained to the substrate. Indices are on the axes of each space group's standard setting. Each crystal was relaxed beforehand in r²SCAN+rVV10 in VASP. The learned potential PET-MAD ranked its faces and endings, and with D3 chose the arrangement, and but for magnetic metals and some other magnets set the film's thinning and inner displacements and each slab's far face, which DFT holds as they are. r²SCAN+rVV10 in our DFT code (PAW, 480 eV, dipole correction) relaxed up to 6 Å on each side of the interface, and the same atoms of each slab alone, for up to three pairs of endings. The values are those of the pair with the highest work of separation less the cost of its two cuts, which is the potential's less what the bare slabs gain in DFT. Band edges are those of the unstrained bulk crystals in HSE06, plus any spin–orbit shift from r²SCAN in VASP, lined up by the atoms' potentials in each slab's middle, and followed to the interface along any field there.", "check_against_measurements": {"summary": "The barriers were compared with published measurements on 249 pairs, whatever face was measured and with a pair's two barriers related by its measured gap, and were 0.45 eV off for electrons and 0.53 for holes (root mean square), with the largest misses on wide gaps. Their differences between two substrates under one metal beat predicting none, though for electrons only narrowly without the gaps of over 5 eV, but those between two metals on one substrate didn't: they were 0.44 eV off against 0.38, though 70% of those measured at 0.2 eV or more had the right sign. The works were compared with those of 62 pairs, mostly from liquid drops on ceramics or glass and then raised by 28% (the median by which the solid metals' calculated surface energies exceed their liquids' measured surface tensions), and were 0.76 J/m² too high on average, most of all on nitrides, SiC and diamond, and their differences were worse than predicting none (1.04 against 0.54 J/m²). The dipole is unchecked. Where two metals' barriers were calculated to differ by 0.65 eV or more, the measured difference was typically a third of that, so a ranking of metals is the calculation's, and may not hold in real contacts. The 25 electron barriers that were calculated at 0.6 eV or less, with 1.5 eV or more for holes, were 0.5 eV too low on average. About a fifth of the library was added after this comparison: most of its magnets, ordered alloys and semimetals, every crystal of over 24 atoms, and those with Pr, Nd or a noble gas. Eleven electron barriers with those metals, seven of them Cr's, were then 0.77 eV off, or 0.43 without Cr on BN, which was 2.2 eV too low. Three more were stopped unfinished.", "properties": {"electron barrier": {"bar": "missed, with an error in a change of substrate of 0.63 eV, against a bar of 0.40 and 1.31 for predicting no change", "least_change_taken_as_resolved": "0.65 eV"}, "hole barrier": {"bar": "missed, with an error in a change of substrate of 0.80 eV, against a bar of 0.40 and 1.71 for predicting no change", "least_change_taken_as_resolved": "0.8 eV"}}, "failed": {"a barrier's change between two metals on one substrate": "an error of 0.44 eV, against a bar of 0.40 and 0.38 for predicting no change", "work of separation": "an error in a change of 1.04 J/m², against a bar of 0.45 and 0.54 for predicting no change"}}, "known_limit": "Against measurements of liquid metals on crystals with a gap, this method's works of separation did worse than predicting no change. They are those of ideal, clean faces, and can be many times the measured ones, above all on diamond, SiC and nitrides.", "warnings": ["Nothing tests how far the two crystals would react in time, or whether this interface could be grown. Other faces, endings or oxygen contents can give very different values."], "substrate": {"formula": "ZnSiN2", "space_group": "Pna2_1", "lattice_lengths_A": [5.229, 6.244, 5.019], "face": "(100)", "cells_in_the_ending": 1, "outer_planes_before_relaxing": "ZnSiN₂, ZnSiN₂ at 1.0 Å, ZnSiN₂ at 2.8 Å", "on_the_relaxed_bare_face": "each element's outermost atom lies at a depth of 0.0 Å for N, 0.2 Å for Zn and 0.5 Å for Si", "hse06_gap_eV": 4.88, "r2scan_rvv10_gap_without_spin_orbit_coupling_eV": 3.86, "spin_orbit_coupling_included": true, "bare_ionisation_energy_eV": 7.12, "bare_electron_affinity_eV": 2.24}, "film": {"formula": "Pt2Si", "space_group": "I4/mmm", "lattice_lengths_A": [3.938, 3.938, 5.954], "face": "(100)", "cells_in_the_ending": 1, "outer_planes_before_relaxing": "Pt₂Si, Pt₂Si at 2.0 Å", "on_the_relaxed_bare_face": "each element's outermost atom lies at a depth of 0.0 Å for Si and 0.0 Å for Pt", "note": "The lattice lengths are the unstrained crystal's, and the bare levels the strained film's.", "bare_work_function_eV": 5.16}, "fit": "4 cells of Pt₂Si(100) on 3 of ZnSiN₂(100), with [001] along [010], in 94.0 Å² and 240 atoms; the film is strained by +4.9% and −4.4% in the plane and +0.6% along its normal", "values": {"electron_barrier_eV": 2.71, "hole_barrier_eV": 2.17, "work_of_separation_J_per_m2": 2.14, "shortest_distance_across_A": 1.77, "interface_dipole_eV": 0.21}, "standard_errors": {}, "definitions": {"electron_barrier_eV": "The substrate's conduction edge less the Fermi level.", "hole_barrier_eV": "The Fermi level less the substrate's valence edge.", "work_of_separation_J_per_m2": "The energy to part the interface into two relaxed slabs, with the film still strained.", "shortest_distance_across_A": "The shortest distance between an atom of the substrate and one of the film.", "interface_dipole_eV": "How far joining raises the film's levels against the substrate's, from where a common vacuum level puts them."}, "search": ["the learned potential PET-MAD, with D3's dispersion, relaxed 32 placings, and has a work of separation of 2.14 J/m² for this one", "ZnSiN₂ ends, before relaxing and in one cell of its face, in ZnSiN₂, ZnSiN₂ at 1.0 Å, ZnSiN₂ at 2.8 Å", "Pt₂Si ends, before relaxing and in one cell of its face, in Pt₂Si, Pt₂Si at 2.0 Å"], "other_endings": [], "bonding": "shortest distance across 1.77 Å (Si–N, the film's atom first); contacts within 1.17 times their covalent radii and 0.7 Å of both atoms' shortest: Si–N 1.1 per nm² at 1.77 Å, Pt–N 4.3 per nm² at 2.13–2.28 Å, Pt–Si 3.2 per nm² at 2.36–2.51 Å, Pt–Zn 3.2 per nm² at 2.54–2.66 Å", "structure": {"cell_A": [[0.0, 6.244, 0.0], [-15.056, 0.0, 0.0], [0.0, 0.0, 43.2]], "symbols": "N Zn Si N N Si Zn N N Zn Si N N Si Zn N N Zn Si N N Si Zn N N Zn Si N N Si Zn N N Zn Si N N Si Zn N N Zn Si N N Si Zn N N Zn Si N N Si Zn N N Zn Si N N Si Zn N N Zn Si N N Si Zn N N Zn Si N N Si Zn N N Zn Si N N Si Zn N N Zn Si N N Si Zn N N Zn Si N N Si Zn N N Zn Si N N Si Zn N N Zn Si N N Si Zn N N Zn Si N N Si Zn N N Zn Si N N Si Zn N N Zn Si N N Si Zn N N Zn Si N N Si Zn N N Zn Si N N Si Zn N N Zn Si N N Si Zn N Pt Pt Si Pt Pt Si Pt Pt Si Pt Pt Si Pt Pt Si Pt Pt Si Pt Pt Si Pt Pt Si Pt Pt Si Pt Pt Si Pt Pt Si Pt Pt Si Pt Pt Si Pt Pt Si Pt Pt Si Pt Pt Si Pt Pt Si Pt Pt Si Pt Pt Si Pt Pt Si Pt Pt Si Pt Pt Si Pt Pt Si Pt Pt Si", "substrate_atoms": 168, "positions_from_the_learned_potential_A": [[-9.55, 5.35, 7.25], [-7.69, 5.47, 7.48], [-7.65, 2.41, 7.81], [-9.27, 2.51, 7.56], [-6.74, 3.79, 8.02], [-4.98, 3.98, 8.1], [-10.04, 0.75, 8.07], [-7.02, 0.94, 8.37], [-9.58, 4.05, 9.85], [-7.55, 3.93, 10.05], [-7.54, 0.77, 10.07], [-9.26, 0.62, 10.13], [-6.75, 5.62, 10.7], [-5.0, 5.46, 10.78], [-10.03, 2.34, 10.83], [-7.04, 2.18, 10.96], [-9.56, 5.3, 12.46], [-7.53, 5.47, 12.59], [-7.53, 2.34, 12.64], [-9.27, 2.5, 12.73], [-6.76, 3.74, 13.31], [-5.02, 3.9, 13.4], [-10.04, 0.78, 13.46], [-7.05, 0.95, 13.59], [-9.56, 4.07, 15.07], [-7.53, 3.9, 15.2], [-7.53, 0.78, 15.26], [-9.27, 0.62, 15.35], [-6.76, 5.63, 15.93], [-5.02, 5.46, 16.02], [-10.04, 2.35, 16.07], [-7.05, 2.17, 16.2], [-9.56, 5.3, 17.69], [-7.53, 5.47, 17.82], [-7.53, 2.34, 17.87], [-9.27, 2.5, 17.96], [-6.76, 3.74, 18.54], [-5.02, 3.9, 18.63], [-10.04, 0.78, 18.69], [-7.05, 0.95, 18.82], [-9.56, 4.09, 20.3], [-7.53, 3.91, 20.43], [-7.52, 0.81, 20.5], [-9.26, 0.65, 20.58], [-6.77, 5.63, 21.14], [-5.04, 5.45, 21.22], [-10.05, 2.37, 21.28], [-7.04, 2.22, 21.44], [-9.52, 5.33, 22.9], [-7.49, 5.46, 23.06], [-7.5, 2.36, 23.13], [-9.24, 2.56, 23.17], [-6.75, 3.76, 23.9], [-4.97, 3.9, 23.92], [-9.95, 0.83, 23.85], [-7.07, 0.92, 23.95], [-4.53, 5.35, 7.25], [-2.67, 5.47, 7.48], [-2.63, 2.41, 7.81], [-4.25, 2.51, 7.56], [-1.72, 3.79, 8.02], [-15.02, 3.98, 8.1], [-5.02, 0.75, 8.07], [-2.0, 0.94, 8.37], [-4.56, 4.05, 9.85], [-2.53, 3.93, 10.05], [-2.52, 0.77, 10.07], [-4.24, 0.62, 10.13], [-1.73, 5.62, 10.7], [-15.04, 5.46, 10.78], [-5.01, 2.34, 10.83], [-2.03, 2.18, 10.96], [-4.54, 5.3, 12.46], [-2.51, 5.47, 12.59], [-2.51, 2.34, 12.64], [-4.25, 2.5, 12.73], [-1.74, 3.74, 13.31], [-0.0, 3.9, 13.4], [-5.02, 0.78, 13.46], [-2.03, 0.95, 13.59], [-4.54, 4.07, 15.07], [-2.51, 3.9, 15.2], [-2.51, 0.78, 15.26], [-4.25, 0.62, 15.35], [-1.74, 5.63, 15.93], [-0.0, 5.46, 16.02], [-5.02, 2.35, 16.07], [-2.03, 2.17, 16.2], [-4.54, 5.3, 17.69], [-2.51, 5.47, 17.82], [-2.51, 2.34, 17.87], [-4.25, 2.5, 17.96], [-1.74, 3.74, 18.54], [-0.0, 3.9, 18.63], [-5.02, 0.78, 18.69], [-2.03, 0.95, 18.82], [-4.54, 4.05, 20.3], [-2.51, 3.85, 20.43], [-2.52, 0.75, 20.47], [-4.26, 0.6, 20.57], [-1.73, 5.58, 21.1], [-0.0, 5.45, 21.21], [-5.0, 2.34, 21.31], [-2.05, 2.12, 21.42], [-4.56, 5.26, 22.88], [-2.56, 5.3, 22.95], [-2.52, 2.23, 23.12], [-4.26, 2.45, 23.24], [-1.73, 3.65, 23.63], [-0.06, 3.9, 23.81], [-5.09, 0.74, 23.88], [-2.0, 0.75, 23.92], [-14.57, 5.35, 7.25], [-12.7, 5.47, 7.48], [-12.67, 2.41, 7.81], [-14.28, 2.51, 7.56], [-11.76, 3.79, 8.02], [-10.0, 3.98, 8.1], [-0.0, 0.75, 8.07], [-12.04, 0.94, 8.37], [-14.59, 4.05, 9.85], [-12.57, 3.93, 10.05], [-12.56, 0.77, 10.07], [-14.28, 0.62, 10.13], [-11.77, 5.62, 10.7], [-10.02, 5.46, 10.78], [-15.04, 2.34, 10.83], [-12.06, 2.18, 10.96], [-14.58, 5.3, 12.46], [-12.55, 5.47, 12.59], [-12.55, 2.34, 12.64], [-14.29, 2.5, 12.73], [-11.78, 3.74, 13.31], [-10.04, 3.9, 13.4], [-15.06, 0.78, 13.46], [-12.07, 0.95, 13.59], [-14.58, 4.07, 15.07], [-12.55, 3.9, 15.2], [-12.55, 0.78, 15.26], [-14.29, 0.62, 15.35], [-11.78, 5.63, 15.93], [-10.04, 5.46, 16.02], [-15.06, 2.35, 16.07], [-12.07, 2.17, 16.2], [-14.58, 5.3, 17.69], [-12.55, 5.47, 17.82], [-12.55, 2.34, 17.87], [-14.29, 2.5, 17.96], [-11.78, 3.74, 18.54], [-10.04, 3.9, 18.63], [-15.06, 0.78, 18.69], [-12.07, 0.95, 18.82], [-14.57, 4.05, 20.29], [-12.54, 3.92, 20.43], [-12.55, 0.8, 20.5], [-14.29, 0.63, 20.58], [-11.77, 5.64, 21.15], [-10.04, 5.49, 21.23], [-0.01, 2.35, 21.31], [-12.08, 2.22, 21.44], [-14.54, 5.27, 22.86], [-12.54, 5.5, 23.07], [-12.51, 2.35, 23.15], [-14.25, 2.5, 23.25], [-11.75, 3.8, 23.76], [-10.01, 3.94, 23.8], [-15.02, 0.75, 23.75], [-11.95, 0.94, 23.93], [-2.08, 1.21, 35.95], [-2.08, 4.14, 35.95], [-3.97, 2.68, 35.94], [-3.97, 4.24, 33.97], [-3.96, 1.12, 33.97], [-2.08, 5.8, 34.13], [-2.08, 1.07, 32.02], [-2.08, 4.29, 32.02], [-3.96, 2.68, 32.02], [-3.98, 4.22, 30.03], [-3.97, 1.19, 30.02], [-2.09, 5.84, 30.03], [-2.08, 1.14, 28.05], [-2.11, 4.39, 28.04], [-3.89, 2.77, 27.94], [-3.98, 4.52, 26.0], [-4.1, 1.06, 26.24], [-2.08, 0.06, 25.54], [-5.85, 1.21, 35.95], [-5.85, 4.14, 35.95], [-7.73, 2.68, 35.94], [-7.73, 4.24, 33.97], [-7.73, 1.12, 33.97], [-5.85, 5.8, 34.13], [-5.85, 1.07, 32.02], [-5.85, 4.29, 32.02], [-7.73, 2.68, 32.02], [-7.74, 4.18, 30.04], [-7.77, 1.15, 30.07], [-5.87, 5.8, 30.06], [-5.93, 1.16, 28.16], [-5.89, 4.13, 28.08], [-7.79, 2.62, 27.91], [-7.84, 4.11, 25.87], [-7.83, 1.01, 25.94], [-5.97, 5.76, 26.38], [-9.61, 1.21, 35.95], [-9.61, 4.14, 35.95], [-11.49, 2.68, 35.94], [-11.49, 4.24, 33.97], [-11.49, 1.12, 33.97], [-9.61, 5.8, 34.13], [-9.61, 1.07, 32.02], [-9.61, 4.29, 32.02], [-11.49, 2.68, 32.02], [-11.47, 4.18, 30.03], [-11.44, 1.14, 30.09], [-9.6, 5.78, 30.07], [-9.62, 1.05, 28.06], [-9.59, 4.21, 28.04], [-11.45, 2.63, 28.0], [-11.31, 4.06, 25.91], [-11.5, 1.04, 26.01], [-9.62, 5.76, 26.23], [-13.38, 1.21, 35.95], [-13.38, 4.14, 35.95], [-0.2, 2.68, 35.94], [-0.2, 4.24, 33.97], [-0.2, 1.12, 33.97], [-13.37, 5.8, 34.13], [-13.37, 1.07, 32.02], [-13.37, 4.29, 32.02], [-0.2, 2.68, 32.02], [-0.19, 4.24, 30.03], [-0.2, 1.18, 30.03], [-13.35, 5.8, 30.06], [-13.29, 1.13, 28.18], [-13.33, 4.14, 28.05], [-0.29, 2.8, 28.0], [-0.26, 4.62, 26.04], [-0.06, 1.15, 26.27], [-13.28, 5.75, 26.33]], "relaxed_positions_A": [[-9.55, 5.35, 7.25], [-7.69, 5.47, 7.48], [-7.65, 2.41, 7.81], [-9.27, 2.51, 7.56], [-6.74, 3.79, 8.02], [-4.98, 3.98, 8.1], [-10.04, 0.75, 8.07], [-7.02, 0.94, 8.37], [-9.58, 4.05, 9.85], [-7.55, 3.93, 10.05], [-7.54, 0.77, 10.07], [-9.26, 0.62, 10.13], [-6.75, 5.62, 10.7], [-5.0, 5.46, 10.78], [-10.03, 2.34, 10.83], [-7.04, 2.18, 10.96], [-9.56, 5.3, 12.46], [-7.53, 5.47, 12.59], [-7.53, 2.34, 12.64], [-9.27, 2.5, 12.73], [-6.76, 3.74, 13.31], [-5.02, 3.9, 13.4], [-10.04, 0.78, 13.46], [-7.05, 0.95, 13.59], [-9.56, 4.07, 15.07], [-7.53, 3.9, 15.2], [-7.53, 0.78, 15.26], [-9.27, 0.62, 15.35], [-6.76, 5.63, 15.93], [-5.02, 5.46, 16.02], [-10.04, 2.35, 16.07], [-7.05, 2.17, 16.2], [-9.56, 5.3, 17.69], [-7.53, 5.47, 17.82], [-7.53, 2.34, 17.87], [-9.27, 2.5, 17.96], [-6.76, 3.74, 18.54], [-5.02, 3.9, 18.63], [-10.04, 0.78, 18.69], [-7.05, 0.95, 18.82], [-9.56, 4.08, 20.31], [-7.53, 3.91, 20.43], [-7.52, 0.81, 20.5], [-9.26, 0.65, 20.59], [-6.76, 5.63, 21.15], [-5.03, 5.45, 21.22], [-10.04, 2.36, 21.3], [-7.04, 2.21, 21.45], [-9.52, 5.32, 22.92], [-7.48, 5.46, 23.07], [-7.49, 2.35, 23.15], [-9.23, 2.54, 23.2], [-6.74, 3.75, 23.91], [-4.97, 3.93, 23.94], [-9.97, 0.81, 23.87], [-7.05, 0.92, 23.96], [-4.53, 5.35, 7.25], [-2.67, 5.47, 7.48], [-2.63, 2.41, 7.81], [-4.25, 2.51, 7.56], [-1.72, 3.79, 8.02], [-15.02, 3.98, 8.1], [-5.02, 0.75, 8.07], [-2.0, 0.94, 8.37], [-4.56, 4.05, 9.85], [-2.53, 3.93, 10.05], [-2.52, 0.77, 10.07], [-4.24, 0.62, 10.13], [-1.73, 5.62, 10.7], [-15.04, 5.46, 10.78], [-5.01, 2.34, 10.83], [-2.03, 2.18, 10.96], [-4.54, 5.3, 12.46], [-2.51, 5.47, 12.59], [-2.51, 2.34, 12.64], [-4.25, 2.5, 12.73], [-1.74, 3.74, 13.31], [-0.0, 3.9, 13.4], [-5.02, 0.78, 13.46], [-2.03, 0.95, 13.59], [-4.54, 4.07, 15.07], [-2.51, 3.9, 15.2], [-2.51, 0.78, 15.26], [-4.25, 0.62, 15.35], [-1.74, 5.63, 15.93], [-0.0, 5.46, 16.02], [-5.02, 2.35, 16.07], [-2.03, 2.17, 16.2], [-4.54, 5.3, 17.69], [-2.51, 5.47, 17.82], [-2.51, 2.34, 17.87], [-4.25, 2.5, 17.96], [-1.74, 3.74, 18.54], [-0.0, 3.9, 18.63], [-5.02, 0.78, 18.69], [-2.03, 0.95, 18.82], [-4.54, 4.05, 20.3], [-2.51, 3.85, 20.43], [-2.52, 0.75, 20.47], [-4.26, 0.61, 20.57], [-1.73, 5.59, 21.11], [0.0, 5.45, 21.22], [-5.0, 2.34, 21.32], [-2.05, 2.13, 21.42], [-4.56, 5.27, 22.89], [-2.55, 5.32, 22.95], [-2.52, 2.25, 23.12], [-4.25, 2.48, 23.24], [-1.72, 3.66, 23.63], [-0.06, 3.92, 23.83], [-5.07, 0.75, 23.88], [-2.01, 0.77, 23.93], [-14.57, 5.35, 7.25], [-12.7, 5.47, 7.48], [-12.67, 2.41, 7.81], [-14.28, 2.51, 7.56], [-11.76, 3.79, 8.02], [-10.0, 3.98, 8.1], [-0.0, 0.75, 8.07], [-12.04, 0.94, 8.37], [-14.59, 4.05, 9.85], [-12.57, 3.93, 10.05], [-12.56, 0.77, 10.07], [-14.28, 0.62, 10.13], [-11.77, 5.62, 10.7], [-10.02, 5.46, 10.78], [-15.04, 2.34, 10.83], [-12.06, 2.18, 10.96], [-14.58, 5.3, 12.46], [-12.55, 5.47, 12.59], [-12.55, 2.34, 12.64], [-14.29, 2.5, 12.73], [-11.78, 3.74, 13.31], [-10.04, 3.9, 13.4], [-15.06, 0.78, 13.46], [-12.07, 0.95, 13.59], [-14.58, 4.07, 15.07], [-12.55, 3.9, 15.2], [-12.55, 0.78, 15.26], [-14.29, 0.62, 15.35], [-11.78, 5.63, 15.93], [-10.04, 5.46, 16.02], [-15.06, 2.35, 16.07], [-12.07, 2.17, 16.2], [-14.58, 5.3, 17.69], [-12.55, 5.47, 17.82], [-12.55, 2.34, 17.87], [-14.29, 2.5, 17.96], [-11.78, 3.74, 18.54], [-10.04, 3.9, 18.63], [-15.06, 0.78, 18.69], [-12.07, 0.95, 18.82], [-14.57, 4.06, 20.3], [-12.54, 3.92, 20.43], [-12.54, 0.8, 20.5], [-14.28, 0.63, 20.58], [-11.76, 5.64, 21.15], [-10.03, 5.48, 21.24], [-0.01, 2.35, 21.32], [-12.08, 2.22, 21.44], [-14.55, 5.28, 22.88], [-12.53, 5.5, 23.07], [-12.51, 2.35, 23.16], [-14.24, 2.52, 23.27], [-11.73, 3.79, 23.76], [-10.0, 3.93, 23.83], [-15.01, 0.76, 23.79], [-11.96, 0.93, 23.93], [-2.1, 1.2, 35.99], [-2.1, 4.13, 35.98], [-3.98, 2.66, 35.97], [-3.98, 4.23, 34.01], [-3.98, 1.11, 34.0], [-2.1, 5.79, 34.17], [-2.09, 1.06, 32.06], [-2.1, 4.28, 32.06], [-3.98, 2.67, 32.05], [-3.99, 4.22, 30.06], [-3.99, 1.17, 30.06], [-2.1, 5.82, 30.06], [-2.11, 1.12, 28.09], [-2.13, 4.32, 28.08], [-3.93, 2.74, 27.95], [-3.99, 4.5, 26.04], [-4.12, 1.01, 26.27], [-2.11, 0.06, 25.54], [-5.86, 1.2, 35.99], [-5.86, 4.13, 35.98], [-7.74, 2.66, 35.97], [-7.74, 4.23, 34.01], [-7.74, 1.11, 34.0], [-5.86, 5.79, 34.17], [-5.86, 1.06, 32.06], [-5.86, 4.28, 32.06], [-7.74, 2.67, 32.05], [-7.75, 4.18, 30.07], [-7.78, 1.13, 30.1], [-5.88, 5.78, 30.08], [-5.95, 1.15, 28.18], [-5.91, 4.1, 28.11], [-7.81, 2.61, 27.9], [-7.85, 4.1, 25.87], [-7.8, 0.98, 25.96], [-5.99, 5.72, 26.42], [-9.62, 1.2, 35.99], [-9.62, 4.13, 35.98], [-11.51, 2.66, 35.97], [-11.51, 4.23, 34.01], [-11.51, 1.11, 34.0], [-9.62, 5.79, 34.17], [-9.62, 1.06, 32.06], [-9.62, 4.28, 32.06], [-11.5, 2.67, 32.05], [-11.49, 4.18, 30.06], [-11.46, 1.12, 30.11], [-9.62, 5.76, 30.1], [-9.62, 1.04, 28.09], [-9.6, 4.2, 28.07], [-11.44, 2.62, 28.0], [-11.35, 4.07, 25.94], [-11.52, 1.03, 26.03], [-9.63, 5.75, 26.25], [-13.39, 1.2, 35.99], [-13.39, 4.13, 35.98], [-0.21, 2.66, 35.97], [-0.21, 4.23, 34.01], [-0.21, 1.11, 34.0], [-13.39, 5.79, 34.17], [-13.39, 1.06, 32.06], [-13.39, 4.28, 32.06], [-0.21, 2.67, 32.05], [-0.2, 4.23, 30.05], [-0.21, 1.16, 30.06], [-13.37, 5.78, 30.07], [-13.31, 1.14, 28.2], [-13.34, 4.11, 28.07], [-0.29, 2.77, 27.99], [-0.28, 4.6, 26.09], [-0.08, 1.08, 26.31], [-13.29, 5.74, 26.36]], "largest_force_eV_per_A": 0.036}, "run_times": ["structure search with the learned potential PET-MAD and D3 (240 atoms): 588 s on 16 vCPUs (AMD EPYC).", "r²SCAN+rVV10 potentials and edges of a bulk crystal in our DFT code (16 atoms): 5 s on 16 vCPUs (AMD EPYC).", "HSE06 band edges of a bulk crystal in our DFT code (16 atoms): 12 s on 16 vCPUs (Intel Xeon).", "r²SCAN+rVV10 relaxation of a slab in our DFT code, 3 runs (72 to 240 atoms): 126 to 819 s each on 16 vCPUs (AMD EPYC).", "r²SCAN+rVV10 single point of a slab in our DFT code, 3 runs (72 to 240 atoms): 77 to 489 s each on 16 vCPUs (AMD EPYC)."]}